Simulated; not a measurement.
{"formula": "Al2AsS4", "space_group": "P4/nnc", "property": "orbital make-up of the electronic states", "method": {"name": "r²SCAN, with Löwdin's projections of the states", "program": "our DFT code", "known_error": "In our tests on 61 crystals, our DFT code and VASP agreed within 0.05 eV on a centre and 1 point on a share nine times in ten, but another choice of orbitals often changes a share by 10 to 60% of itself, and typically moves a centre by 0.1 eV, or by 0.3 for an early metal's d and 0.7 for a metal's p."}, "notes": ["Our DFT code projects the states on free atoms' orbitals, made orthogonal by Löwdin's method, and our own script averages over energy, so counts and shares are approximate.", "A shell's centre is the mean energy of the middle 80% of its filled states, over all its element's atoms, and its marks are the means around their 10% and 90% points. Its count includes its share of the bonds, so a formally empty shell has one too.", "Energies are from the valence-band top, and states are counted down to −17 eV. A shell may have gaps between its marks, so its centre is a mean and needn't be a level. Weight in a distant band can pull a mark far out, and the centre too.", "The shares of the highest filled and the lowest empty state are means over any states that are degenerate with them. Those within 0.3 eV can differ, since a flatter band nearby can outweigh that state.", "The rest of the states lies in shells that aren't named, such as most elements' outer s, or in no orbital, as between the atoms.", "The remaining notes are on the crystal's structure and ground state.", "The gap in r²SCAN is typically 20 to 30% too narrow, by our tests."], "values": {"filled_shells": {"Al 3p": {"electrons_per_atom": 1.6, "centre_eV": null, "lower_mark_eV": null, "upper_mark_eV": -1.7}, "As 4s": {"electrons_per_atom": 1.9, "centre_eV": -9.43, "lower_mark_eV": -13.4, "upper_mark_eV": -1.4}, "As 4p": {"electrons_per_atom": 2.6, "centre_eV": null, "lower_mark_eV": null, "upper_mark_eV": -0.9}, "S 3p": {"electrons_per_atom": 4.7, "centre_eV": -2.45, "lower_mark_eV": -5.0, "upper_mark_eV": -0.7}}, "shares_within_0.3_eV_of_the_valence_band_top_percent": {"S 3p": 71, "As 4p": 12, "As 4s": 11, "Al 3p": 2, "the rest": 3}, "shares_within_0.3_eV_of_the_conduction_band_bottom_percent": {"As 4p": 60, "S 3p": 18, "Al 3p": 9, "As 4s": 1, "the rest": 11}, "shares_of_the_highest_filled_state_percent": {"S 3p": 84, "As 4s": 10, "As 4p": 3, "Al 3p": 1, "the rest": 2}, "shares_of_the_lowest_empty_state_percent": {"As 4p": 47, "S 3p": 22, "Al 3p": 14, "the rest": 17}}, "structure": {"origin_choice": 2, "cell": {"a": 7.236, "c": 11.973}, "sites": [["Al", "4c", 0.25, 0.75, 0.75], ["Al", "4d", 0.25, 0.75, 0], ["As", "4e", 0.25, 0.25, 0.1377], ["S", "16k", 0.0756, 0.5923, 0.6261]], "relaxed_in": "r²SCAN", "starting_structure": "a guess, made by putting other elements into another crystal's structure, and relaxing or resizing it with learned potentials"}, "ground_state": {"method": "r²SCAN", "program": "our DFT code", "energy_above_hull_meV_per_atom": 61, "magnetic_order": "none"}, "notes_on_the_results": {"notes": ["Part of Al 3p lies far down, among the s bands, which pull its lower mark down to −13.1 eV, and can pull its centre too, which comes out at −6.67 eV, so neither is given as a value.", "Part of As 4p lies far down, among the s bands, which pull its lower mark down to −8.8 eV, and can pull its centre too, which comes out at −3.33 eV, so neither is given as a value."]}, "run_times": {"this_property": ["Our DFT code, r²SCAN single point with density of states (28 atoms, 48 k-points, 320-point k-mesh for the density of states): 35 s on 16 vCPUs (AMD EPYC)."]}}